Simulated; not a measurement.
{"material": "F-43m InP(110) on Im-3 IrAs₃(110)", "family": "junctions of semiconductors and insulators", "design": {"substrate": "IrAs3", "film": "InP", "fit": 1}, "method": "One abrupt interface between two stoichiometric slabs in vacuum, at 0 K, with the film strained to the substrate. Each crystal was relaxed beforehand in r²SCAN+rVV10 in VASP. The learned potential PET-MAD ranked its faces and endings, and with D3 chose the arrangement, and but for a ferromagnet set the film's thinning and inner displacements and each slab's far face, which DFT holds as they are. r²SCAN+rVV10 in our DFT code (PAW, 480 eV, dipole correction) relaxed up to 6 Å on each side of the interface, and the same atoms of each slab alone, for up to three pairs of endings. The values are those of the pair with the highest work of separation less what its two cuts cost in the potential. Band edges are those of the unstrained bulk crystals in HSE06, plus any spin–orbit shift from r²SCAN in VASP, lined up by the atoms' potentials in each slab's middle, and followed to the interface along any field there.", "check_against_measurements": {"summary": "The valence offsets were compared with published measurements on 103 pairs, whatever face was measured, and the conduction offsets on 40, many of them derived from measured gaps. They were 0.91 and 0.93 eV off (root mean square). Half of the valence offsets were within 0.38 eV, but 19 missed by over 1 eV, and the worst by 3.9 eV. Sorted afterwards, those with a face that is said to be made neutral by a partly filled plane, or with a warning of a field, did no better than predicting no change, and those with a gap of over 6 eV were about 1.2 eV off. The work and the dipole are unchecked. About a fifth of the library was added after this comparison: most of its magnets, ordered alloys and semimetals, every crystal of over 24 atoms, and those with Pr, Nd or a noble gas.", "properties": {"valence offset": {"bar": "missed, with a mean error in a change of 0.92 eV, against a bar of 0.35 and 1.76 for predicting no change", "least_change_taken_as_resolved": "0.95 eV"}, "conduction offset": {"bar": "missed, with a mean error in a change of 0.70 eV, against a bar of 0.35 and 1.42 for predicting no change", "least_change_taken_as_resolved": "0.95 eV"}}}, "known_limit": "An outer plane is only partly filled on IrAs₃(110) (which keeps Ir of a plane of Ir₂). Such a face's bare levels may be far from a real surface's, and so may the line-up where the crystals hardly bond. The comparison with measurements didn't count these among its partly filled polar planes. Where a line on other endings gives only their values, their warnings weren't printed. Such an ending may have a field, charge in its bands, next to no gap or rearranged atoms, as about half of those in a test of junctions did. Our DFT code often warns that a k-mesh, which is shifted off Γ, lacks the crystal's symmetry. For 107 bulk crystals with that warning, the HSE06 gaps were within 0.1 eV of VASP's. Its effect on the slabs is untested.", "warnings": ["Nothing tests whether the two crystals would react, or whether this interface could be grown. Other faces, endings or oxygen contents can give very different values."], "caution": "Some of these results are doubtful; see the notes after them.", "substrate": {"formula": "IrAs3", "space_group": "Im-3", "lattice_lengths_A": [8.492, 8.492, 8.492], "face": "(110)", "cells_in_the_ending": 1, "outer_planes_before_relaxing": "Ir, As₂ at 0.9 Å, As at 1.2 Å, As₂ at 2.1 Å", "hse06_gap_eV": 0.73, "spin_orbit_coupling_included": true, "bare_ionisation_energy_eV": 4.09, "bare_electron_affinity_eV": 3.36}, "film": {"formula": "InP", "space_group": "F-43m", "lattice_lengths_A": [5.886, 5.886, 5.886], "face": "(110)", "cells_in_the_ending": 1, "outer_planes_before_relaxing": "InP, InP at 2.1 Å", "hse06_gap_eV": 1.38, "spin_orbit_coupling_included": true, "bare_ionisation_energy_eV": 5.66, "bare_electron_affinity_eV": 4.28}, "fit": "2 cells of InP(110) on 1 of IrAs₃(110), with [1-12] along [1-1-1], in 51.0 Å² and 108 atoms; the film is strained by +2.0% and +2.0% in the plane and −1.3% along its normal", "values": {"valence_offset_eV": -1.42, "conduction_offset_eV": -0.77, "work_of_separation_J_per_m2": 1.64, "shortest_distance_across_A": 2.33, "interface_dipole_eV": 0.15, "alignment": "a broken gap (type III), with the lower conduction edge in InP and the higher valence edge in IrAs₃"}, "standard_errors": {"valence_offset_eV": 0.2, "conduction_offset_eV": 0.2}, "definitions": {"valence_offset_eV": "The film's valence edge less the substrate's.", "conduction_offset_eV": "The film's conduction edge less the substrate's.", "work_of_separation_J_per_m2": "The energy to part the interface into two relaxed slabs, with the film still strained.", "shortest_distance_across_A": "The shortest distance between an atom of the substrate and one of the film.", "interface_dipole_eV": "How far joining raises the film's levels against the substrate's, from where a common vacuum level puts them.", "standard_errors": "Rough allowances for tied endings, a field in a slab or charge in r²SCAN's bands. They aren't statistical, and leave out the method's own error."}, "search": ["the learned potential PET-MAD, with D3's dispersion, relaxed 32 placings of 2 pairs of endings, and has a work of separation of 1.66 J/m² for this one", "IrAs₃ ends, before relaxing and in one cell of its face, in Ir, As₂ at 0.9 Å, As at 1.2 Å, As₂ at 2.1 Å", "InP ends, before relaxing and in one cell of its face, in InP, InP at 2.1 Å"], "other_endings": ["in the same DFT with IrAs₃ ending in IrAs, As₂ at 0.9 Å, As at 1.8 Å, As₂ at 2.1 Å, which ranks 0.28 J/m² behind: valence offset −1.46 eV, conduction offset −0.81 eV, dipole −0.19 eV and work of separation 1.57 J/m²"], "bonding": "shortest distance across 2.33 Å (P–As, the film's atom first); contacts within 1.17 times their covalent radii and 0.7 Å of both atoms' shortest: P–As 3.9 per nm² at 2.33–2.39 Å, P–Ir 2.0 per nm² at 2.33 Å, In–Ir 3.9 per nm² at 2.64–2.89 Å, In–As 5.9 per nm² at 2.75–3.03 Å", "structure": {"cell_A": [[7.355, 0.0, 0.0], [-2.452, 6.934, 0.0], [0.0, 0.0, 60.48]], "symbols": "Ir As As As As As As Ir Ir As As As As As As Ir Ir As As As As As As Ir Ir As As As As As As Ir Ir As As As As As As Ir Ir As As As As As As Ir Ir As As As As As As Ir Ir As As As As As As Ir In P In P In P In P In P In P In P In P In P In P In P In P In P In P In P In P In P In P In P In P In P In P", "substrate_atoms": 64, "positions_from_the_learned_potential_A": [[3.69, 0.1, 7.54], [2.46, 2.02, 8.05], [4.21, 3.75, 8.12], [0.09, 5.17, 8.37], [4.98, 0.22, 9.44], [6.2, 2.35, 9.37], [-1.4, 6.21, 10.12], [3.73, 5.16, 10.21], [1.21, 1.76, 10.19], [1.5, 4.18, 10.26], [4.82, 3.27, 11.22], [3.38, 1.27, 11.17], [0.05, 5.17, 11.99], [0.03, 1.56, 12.34], [3.46, 6.38, 12.35], [-1.23, 3.47, 13.23], [3.68, 0.0, 13.23], [4.87, 5.38, 14.1], [1.46, 0.55, 14.1], [4.87, 1.76, 14.45], [0.03, 3.67, 15.32], [1.46, 5.68, 15.32], [3.44, 2.76, 16.19], [1.23, 1.73, 16.23], [3.68, 5.2, 16.23], [6.36, 0.7, 16.28], [-0.03, 6.74, 17.15], [-1.46, 4.72, 17.15], [4.94, 1.71, 18.02], [2.49, 5.03, 18.36], [0.99, 2.91, 18.36], [3.68, 0.0, 19.24], [-1.23, 3.47, 19.24], [2.42, 1.91, 20.11], [3.91, 4.02, 20.11], [-0.03, 5.22, 20.45], [4.94, 0.2, 21.32], [6.36, 2.21, 21.32], [-1.46, 6.23, 22.2], [3.68, 5.2, 22.24], [1.23, 1.73, 22.24], [1.46, 4.17, 22.28], [4.87, 3.27, 23.15], [3.44, 1.25, 23.15], [0.03, 5.18, 24.02], [0.03, 1.56, 24.37], [3.44, 6.38, 24.37], [-1.23, 3.47, 25.24], [3.68, 0.0, 25.24], [4.85, 5.38, 26.11], [1.46, 0.55, 26.11], [4.86, 1.76, 26.45], [0.07, 3.65, 27.3], [1.47, 5.67, 27.31], [3.43, 2.79, 28.16], [1.25, 1.71, 28.23], [3.66, 5.21, 28.26], [6.37, 0.71, 28.28], [0.06, 6.76, 29.1], [-1.41, 4.76, 29.04], [4.93, 1.78, 29.93], [2.54, 4.95, 30.54], [1.01, 2.76, 30.47], [-1.21, 3.62, 31.08], [-0.69, 5.97, 52.29], [2.0, 1.47, 52.94], [0.87, 2.27, 50.77], [0.9, 4.85, 50.69], [-0.36, 5.74, 48.61], [2.11, 1.39, 48.67], [0.88, 2.26, 46.59], [0.91, 4.84, 46.59], [-0.34, 5.73, 44.54], [2.13, 1.38, 44.54], [0.88, 2.26, 42.49], [0.91, 4.84, 42.49], [-0.34, 5.73, 40.43], [2.13, 1.38, 40.43], [0.88, 2.26, 38.38], [0.91, 4.84, 38.38], [-0.32, 5.75, 36.32], [2.09, 1.4, 36.3], [0.78, 2.34, 34.29], [0.93, 4.91, 34.26], [0.12, 5.75, 31.9], [1.87, 1.34, 32.21], [4.21, 2.5, 52.29], [4.45, 4.93, 52.94], [3.32, 5.74, 50.77], [5.81, 1.38, 50.69], [4.54, 2.27, 48.61], [4.56, 4.86, 48.67], [3.33, 5.73, 46.59], [5.81, 1.38, 46.59], [4.56, 2.26, 44.54], [4.58, 4.84, 44.54], [3.33, 5.73, 42.49], [5.81, 1.38, 42.49], [4.56, 2.26, 40.43], [4.58, 4.84, 40.43], [3.33, 5.73, 38.38], [5.81, 1.38, 38.38], [4.51, 2.25, 36.38], [4.63, 4.82, 36.34], [3.39, 5.64, 34.29], [5.78, 1.29, 34.36], [4.23, 2.13, 32.57], [4.26, 4.66, 32.05]], "relaxed_positions_A": [[3.69, 0.1, 7.54], [2.46, 2.02, 8.05], [4.21, 3.75, 8.12], [0.09, 5.17, 8.37], [4.98, 0.22, 9.44], [6.2, 2.35, 9.37], [-1.4, 6.21, 10.12], [3.73, 5.16, 10.21], [1.21, 1.76, 10.19], [1.5, 4.18, 10.26], [4.82, 3.27, 11.22], [3.38, 1.27, 11.17], [0.05, 5.17, 11.99], [0.03, 1.56, 12.34], [3.46, 6.38, 12.35], [-1.23, 3.47, 13.23], [3.68, 0.0, 13.23], [4.87, 5.38, 14.1], [1.46, 0.55, 14.1], [4.87, 1.76, 14.45], [0.03, 3.67, 15.32], [1.46, 5.68, 15.32], [3.44, 2.76, 16.19], [1.23, 1.73, 16.23], [3.68, 5.2, 16.23], [6.36, 0.7, 16.28], [-0.03, 6.74, 17.15], [-1.46, 4.72, 17.15], [4.94, 1.71, 18.02], [2.49, 5.03, 18.36], [0.99, 2.91, 18.36], [3.68, 0.0, 19.24], [-1.23, 3.47, 19.24], [2.42, 1.91, 20.11], [3.91, 4.02, 20.11], [-0.03, 5.22, 20.45], [4.94, 0.2, 21.32], [6.36, 2.21, 21.32], [-1.46, 6.23, 22.2], [3.68, 5.2, 22.24], [1.23, 1.73, 22.24], [1.46, 4.17, 22.28], [4.87, 3.27, 23.15], [3.44, 1.25, 23.15], [0.03, 5.18, 24.02], [0.03, 1.56, 24.37], [3.44, 6.38, 24.37], [-1.23, 3.47, 25.24], [3.68, 0.0, 25.24], [4.85, 5.37, 26.12], [1.45, 0.54, 26.12], [4.86, 1.76, 26.46], [0.07, 3.64, 27.3], [1.45, 5.67, 27.33], [3.42, 2.78, 28.18], [1.23, 1.7, 28.26], [3.65, 5.2, 28.27], [6.35, 0.71, 28.31], [0.02, 6.74, 29.14], [-1.42, 4.75, 29.01], [4.94, 1.84, 29.95], [2.58, 4.93, 30.58], [1.06, 2.77, 30.5], [-1.16, 3.66, 31.07], [-0.58, 6.03, 52.34], [2.11, 1.53, 52.99], [0.97, 2.33, 50.82], [1.01, 4.9, 50.73], [-0.25, 5.8, 48.66], [2.22, 1.45, 48.72], [0.99, 2.32, 46.64], [1.01, 4.9, 46.64], [-0.24, 5.79, 44.59], [2.24, 1.44, 44.59], [0.99, 2.32, 42.53], [1.01, 4.9, 42.53], [-0.24, 5.79, 40.48], [2.24, 1.44, 40.48], [0.99, 2.32, 38.43], [1.01, 4.9, 38.43], [-0.21, 5.83, 36.38], [2.17, 1.47, 36.33], [0.85, 2.45, 34.33], [1.07, 5.0, 34.35], [0.18, 5.73, 31.99], [1.89, 1.38, 32.26], [4.32, 2.56, 52.34], [4.56, 4.99, 52.99], [3.42, 5.8, 50.82], [5.91, 1.44, 50.73], [4.65, 2.33, 48.66], [4.67, 4.92, 48.72], [3.44, 5.79, 46.64], [5.92, 1.44, 46.64], [4.67, 2.32, 44.59], [4.69, 4.9, 44.59], [3.44, 5.79, 42.53], [5.92, 1.44, 42.53], [4.67, 2.32, 40.48], [4.69, 4.9, 40.48], [3.44, 5.79, 38.43], [5.92, 1.44, 38.43], [4.62, 2.3, 36.41], [4.74, 4.88, 36.38], [3.53, 5.7, 34.31], [5.87, 1.36, 34.39], [4.27, 2.14, 32.61], [4.35, 4.67, 32.06]], "largest_force_eV_per_A": 0.039}, "notes_on_the_results": {"warnings": ["Alone, the slab of IrAs₃ has states deep in its gap, as a face that isn't fully reconstructed does. Its bare levels, the dipole and the work may therefore be far from a real surface's.", "In r²SCAN's narrower gaps the two crystals' bands overlap, so charge that passes between them may make the offsets too small."]}, "run_times": ["structure search with the learned potential PET-MAD and D3 (108 atoms): 249 s on 16 vCPUs (AMD EPYC).", "r²SCAN+rVV10 potentials and edges of a bulk crystal in our DFT code, 2 runs (2 to 16 atoms): 7 to 13 s each on 16 vCPUs (AMD EPYC, Intel Xeon).", "HSE06 band edges of a bulk crystal in our DFT code, 2 runs (2 to 16 atoms): 19 to 31 s each on 16 vCPUs (AMD EPYC, Intel Xeon).", "r²SCAN+rVV10 relaxation of a slab in our DFT code, 5 runs (44 to 108 atoms): 20 to 403 s each on 16 vCPUs (AMD EPYC, Intel Xeon).", "r²SCAN+rVV10 single point of a slab in our DFT code, 5 runs (44 to 108 atoms): 24 to 222 s each on 16 vCPUs (AMD EPYC)."]}